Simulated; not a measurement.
{"series": "Diffusion of Co in place of Rh, with one Rh vacancy, along grain boundaries of RhAl (CsCl type)", "what_changes": "the boundary", "about": "These values are gathered from the members' own records, and the series may have further members that aren't given here. A pair of members is compared in the methods that have both. The methods disagree on it if two put it in opposite orders, each by more than any stated margin, and it's otherwise too close to tell if one is within that margin. Signs are counted likewise. A percentage is null where the mean size is within the margin. Agreement between methods doesn't show that they're right.", "quantities": [{"quantity": "migration barrier in the easiest direction, in eV", "methods_and_checks": ["r²SCAN forms and saddles in the DFT code, from a learned potential's search, with the other methods as single points on those structures, scaled to their own lattices. They're at 0 K, with one defect in a small periodic cell. Each migration barrier counts from the lowest state in its own cell, so a boundary that binds the mover can have a higher one than the crystal and still carry more. A migration barrier leaves out the cost of forming the defect. Antisites weren't sought beside a guest, while one of the host's own defects stands for any small group that was found with that atom less or more. Too few measurements could be compared to pass or fail our migration barriers in conducting compounds. The mean error of r²SCAN was 1.56 eV for 3 loosely measured activation energies of guests in films of TiN (205% of their size, with all of ours too high). Such measurements disagree widely, and a film may have open gaps between its grains."], "members": [{"member": "Σ3 (112)[1-10] symmetric tilt boundary", "r²SCAN": 3.2, "PBEsol": 2.91, "RPBE": 2.62}, {"member": "Σ5 (310)[001] symmetric tilt boundary", "r²SCAN": 1.98, "PBEsol": 2.13, "RPBE": 1.84}, {"member": "Σ3 (111)[1-10] symmetric tilt boundary", "note": "For Co in place of Rh, with one Rh vacancy, at the boundary: its route along [1-10] passes a form with an atom on another element's site, and such routes weren't sought systematically. For Co in place of Rh, with one Rh vacancy, at the boundary: its highest hop along [1-10] moves 3 atoms at once, by 7.3 Å in all, in a cell only 8.4 Å wide, so its barrier may depend on that width.", "r²SCAN": 2.28, "PBEsol": 2.61, "RPBE": 2.25}], "agreement": {"margin": 0.05, "PBEsol against r²SCAN": {"on_each_member's_sign": {"agree": 3, "disagree": 0}, "on_each_pair's_order": {"agree": 3, "disagree": 0}, "mean_difference": 0.0633, "mean_absolute_difference_as_percent_of_the_mean_size": 10.3, "mean_absolute_difference_in_changes_between_members_as_percent_of_their_mean_size": 50.8}, "RPBE against r²SCAN": {"on_each_member's_sign": {"agree": 3, "disagree": 0}, "on_each_pair's_order": {"agree": 3, "disagree": 0}, "mean_difference": -0.25, "mean_absolute_difference_as_percent_of_the_mean_size": 10.1, "mean_absolute_difference_in_changes_between_members_as_percent_of_their_mean_size": 45.1}}}, {"quantity": "segregation energy of the lowest state, in eV (negative where it's bound)", "methods_and_checks": ["r²SCAN forms and saddles in the DFT code, from a learned potential's search, with the other methods as single points on those structures, scaled to their own lattices. They're at 0 K, with one defect in a small periodic cell. Each migration barrier counts from the lowest state in its own cell, so a boundary that binds the mover can have a higher one than the crystal and still carry more. A migration barrier leaves out the cost of forming the defect. Antisites weren't sought beside a guest, while one of the host's own defects stands for any small group that was found with that atom less or more. Too few measurements could be compared to pass or fail our migration barriers in conducting compounds. The mean error of r²SCAN was 1.56 eV for 3 loosely measured activation energies of guests in films of TiN (205% of their size, with all of ours too high). Such measurements disagree widely, and a film may have open gaps between its grains. The perfect crystal's energy, from which a segregation energy counts, is corrected to a cell of 432 sites, by r²SCAN's change there, in every method. "], "members": [{"member": "Σ3 (112)[1-10] symmetric tilt boundary", "r²SCAN": -0.27, "PBEsol": 0.03, "RPBE": -0.01}, {"member": "Σ5 (310)[001] symmetric tilt boundary", "r²SCAN": -0.28, "PBEsol": -0.18, "RPBE": -0.18}, {"member": "Σ3 (111)[1-10] symmetric tilt boundary", "note": "For Co in place of Rh, with one Rh vacancy, at the boundary: its route along [1-10] passes a form with an atom on another element's site, and such routes weren't sought systematically. For Co in place of Rh, with one Rh vacancy, at the boundary: its highest hop along [1-10] moves 3 atoms at once, by 7.3 Å in all, in a cell only 8.4 Å wide, so its barrier may depend on that width.", "r²SCAN": -0.08, "PBEsol": -0.09, "RPBE": -0.04}], "agreement": {"margin": 0.05, "PBEsol against r²SCAN": {"on_each_member's_sign": {"agree": 2, "disagree": 0, "too_close_to_tell": 1}, "on_each_pair's_order": {"agree": 1, "disagree": 1, "too_close_to_tell": 1}, "mean_difference": 0.13, "mean_absolute_difference_as_percent_of_the_mean_size": 65.1, "mean_absolute_difference_in_changes_between_members_as_percent_of_their_mean_size": 155.0}, "RPBE against r²SCAN": {"on_each_member's_sign": {"agree": 1, "disagree": 0, "too_close_to_tell": 2}, "on_each_pair's_order": {"agree": 1, "disagree": 0, "too_close_to_tell": 2}, "mean_difference": 0.133, "mean_absolute_difference_as_percent_of_the_mean_size": 63.5, "mean_absolute_difference_in_changes_between_members_as_percent_of_their_mean_size": 110.0}}}, {"quantity": "migration barrier in the easiest direction less the perfect crystal's, in eV", "methods_and_checks": ["r²SCAN forms and saddles in the DFT code, from a learned potential's search, with the other methods as single points on those structures, scaled to their own lattices. They're at 0 K, with one defect in a small periodic cell. Each migration barrier counts from the lowest state in its own cell, so a boundary that binds the mover can have a higher one than the crystal and still carry more. A migration barrier leaves out the cost of forming the defect. Antisites weren't sought beside a guest, while one of the host's own defects stands for any small group that was found with that atom less or more. Too few measurements could be compared to pass or fail our migration barriers in conducting compounds. The mean error of r²SCAN was 1.56 eV for 3 loosely measured activation energies of guests in films of TiN (205% of their size, with all of ours too high). Such measurements disagree widely, and a film may have open gaps between its grains."], "members": [{"member": "Σ3 (112)[1-10] symmetric tilt boundary", "r²SCAN": -0.43, "PBEsol": -0.71, "RPBE": -0.62}, {"member": "Σ5 (310)[001] symmetric tilt boundary", "r²SCAN": -1.66, "PBEsol": -1.49, "RPBE": -1.4}, {"member": "Σ3 (111)[1-10] symmetric tilt boundary", "note": "For Co in place of Rh, with one Rh vacancy, at the boundary: its route along [1-10] passes a form with an atom on another element's site, and such routes weren't sought systematically. For Co in place of Rh, with one Rh vacancy, at the boundary: its highest hop along [1-10] moves 3 atoms at once, by 7.3 Å in all, in a cell only 8.4 Å wide, so its barrier may depend on that width.", "r²SCAN": -1.35, "PBEsol": -1.01, "RPBE": -0.99}], "agreement": {"margin": 0.05, "PBEsol against r²SCAN": {"on_each_member's_sign": {"agree": 3, "disagree": 0}, "on_each_pair's_order": {"agree": 3, "disagree": 0}, "mean_difference": 0.0767, "mean_absolute_difference_as_percent_of_the_mean_size": 23.0, "mean_absolute_difference_in_changes_between_members_as_percent_of_their_mean_size": 50.4}, "RPBE against r²SCAN": {"on_each_member's_sign": {"agree": 3, "disagree": 0}, "on_each_pair's_order": {"agree": 3, "disagree": 0}, "mean_difference": 0.143, "mean_absolute_difference_as_percent_of_the_mean_size": 23.5, "mean_absolute_difference_in_changes_between_members_as_percent_of_their_mean_size": 44.7}}}, {"quantity": "activation energy of that mover's dilute flux in the easiest direction less the perfect crystal's, in eV (with the segregation energy counted)", "methods_and_checks": ["r²SCAN forms and saddles in the DFT code, from a learned potential's search, with the other methods as single points on those structures, scaled to their own lattices. They're at 0 K, with one defect in a small periodic cell. Each migration barrier counts from the lowest state in its own cell, so a boundary that binds the mover can have a higher one than the crystal and still carry more. A migration barrier leaves out the cost of forming the defect. Antisites weren't sought beside a guest, while one of the host's own defects stands for any small group that was found with that atom less or more. Too few measurements could be compared to pass or fail our migration barriers in conducting compounds. The mean error of r²SCAN was 1.56 eV for 3 loosely measured activation energies of guests in films of TiN (205% of their size, with all of ours too high). Such measurements disagree widely, and a film may have open gaps between its grains. The perfect crystal's energy, from which a segregation energy counts, is corrected to a cell of 432 sites, by r²SCAN's change there, in every method. "], "members": [{"member": "Σ3 (112)[1-10] symmetric tilt boundary", "r²SCAN": -0.7, "PBEsol": -0.68, "RPBE": -0.63}, {"member": "Σ5 (310)[001] symmetric tilt boundary", "r²SCAN": -1.94, "PBEsol": -1.67, "RPBE": -1.58}, {"member": "Σ3 (111)[1-10] symmetric tilt boundary", "note": "For Co in place of Rh, with one Rh vacancy, at the boundary: its route along [1-10] passes a form with an atom on another element's site, and such routes weren't sought systematically. For Co in place of Rh, with one Rh vacancy, at the boundary: its highest hop along [1-10] moves 3 atoms at once, by 7.3 Å in all, in a cell only 8.4 Å wide, so its barrier may depend on that width.", "r²SCAN": -1.43, "PBEsol": -1.11, "RPBE": -1.03}], "agreement": {"margin": 0.05, "PBEsol against r²SCAN": {"on_each_member's_sign": {"agree": 3, "disagree": 0}, "on_each_pair's_order": {"agree": 3, "disagree": 0}, "mean_difference": 0.203, "mean_absolute_difference_as_percent_of_the_mean_size": 15.0, "mean_absolute_difference_in_changes_between_members_as_percent_of_their_mean_size": 24.2}, "RPBE against r²SCAN": {"on_each_member's_sign": {"agree": 3, "disagree": 0}, "on_each_pair's_order": {"agree": 3, "disagree": 0}, "mean_difference": 0.277, "mean_absolute_difference_as_percent_of_the_mean_size": 20.4, "mean_absolute_difference_in_changes_between_members_as_percent_of_their_mean_size": 26.6}}}]}